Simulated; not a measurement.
{"material": "Fm-3m CsF(100) on P2₁/c As₂Se₃(010)", "family": "junctions of semiconductors and insulators", "design": {"substrate": "As2Se3", "film": "CsF", "fit": 1}, "method": "One abrupt interface between two stoichiometric slabs in vacuum, at 0 K, with the film strained to the substrate. Indices are on the axes of each space group's standard setting. Each crystal was relaxed beforehand in r²SCAN+rVV10 in VASP. The learned potential PET-MAD ranked its faces and endings, and with D3 chose the arrangement, and but for magnetic metals and some other magnets set the film's thinning and inner displacements and each slab's far face, which DFT holds as they are. r²SCAN+rVV10 in our DFT code (PAW, 480 eV, dipole correction) relaxed up to 6 Å on each side of the interface, and the same atoms of each slab alone, for up to three pairs of endings. The values are those of the pair with the highest work of separation less the cost of its two cuts, which is the potential's less what the bare slabs gain in DFT. Band edges are those of the unstrained bulk crystals in HSE06, plus any spin–orbit shift from r²SCAN in VASP, lined up by the atoms' potentials in each slab's middle, and followed to the interface along any field there.", "check_against_measurements": {"summary": "The valence offsets were compared with published measurements on 103 pairs, whatever face was measured, and the conduction offsets on 40, many of them derived from measured gaps. They were 0.91 and 0.93 eV off (root mean square). Half of the valence offsets were within 0.38 eV, but 19 missed by over 1 eV, and the worst by 3.9 eV. Sorted afterwards, those with a face that is said to be made neutral by a partly filled plane, or with a warning of a field, did no better than predicting no change, and those with a gap of over 6 eV were about 1.2 eV off. The work and the dipole are unchecked. About a fifth of the library was added after this comparison: most of its magnets, ordered alloys and semimetals, every crystal of over 24 atoms, and those with Pr, Nd or a noble gas.", "properties": {"valence offset": {"bar": "missed, with a mean error in a change of 0.92 eV, against a bar of 0.35 and 1.76 for predicting no change", "least_change_taken_as_resolved": "0.95 eV"}, "conduction offset": {"bar": "missed, with a mean error in a change of 0.70 eV, against a bar of 0.35 and 1.42 for predicting no change", "least_change_taken_as_resolved": "0.95 eV"}}}, "known_limit": "Our DFT code often warns that a k-mesh, which is shifted off Γ, lacks the crystal's symmetry. For 107 bulk crystals with that warning, the HSE06 gaps were within 0.1 eV of VASP's. Its effect on the slabs is untested.", "warnings": ["Nothing tests how far the two crystals would react in time, or whether this interface could be grown. Other faces, endings or oxygen contents can give very different values."], "substrate": {"formula": "As2Se3", "space_group": "P2_1/c", "lattice_lengths_A": [4.306, 9.982, 12.828], "face": "(010)", "cells_in_the_ending": 1, "outer_planes_before_relaxing": "Se₂, As₂Se at 1.0 Å, As₂Se at 2.2 Å, Se₂ at 3.0 Å", "on_the_relaxed_bare_face": "each element's outermost atom lies at a depth of 0.0 Å for Se and 0.8 Å for As", "hse06_gap_eV": 1.96, "r2scan_rvv10_gap_without_spin_orbit_coupling_eV": 1.47, "spin_orbit_coupling_included": true, "bare_ionisation_energy_eV": 5.66, "bare_electron_affinity_eV": 3.7}, "film": {"formula": "CsF", "space_group": "Fm-3m", "lattice_lengths_A": [5.951, 5.951, 5.951], "face": "(100)", "cells_in_the_ending": 1, "outer_planes_before_relaxing": "CsF, CsF at 3.0 Å", "on_the_relaxed_bare_face": "each element's outermost atom lies at a depth of 0.0 Å for Cs and 0.1 Å for F", "note": "The lattice lengths are the unstrained crystal's, and the bare levels the strained film's.", "hse06_gap_eV": 7.35, "r2scan_rvv10_gap_without_spin_orbit_coupling_eV": 6.09, "spin_orbit_coupling_included": true, "bare_ionisation_energy_eV": 6.82, "bare_electron_affinity_eV": -0.52}, "fit": "3 cells of CsF(100) on 1 of As₂Se₃(010), with [011] along [100], in 52.2 Å² and 92 atoms; the film is strained by +2.4% and −4.0% in the plane and +0.5% along its normal", "values": {"valence_offset_eV": -1.64, "conduction_offset_eV": 3.74, "work_of_separation_J_per_m2": 0.26, "shortest_distance_across_A": 3.15, "interface_dipole_eV": -0.48, "alignment": "straddling (type I), with the lower conduction edge in As₂Se₃ and the higher valence edge in As₂Se₃"}, "standard_errors": {}, "definitions": {"valence_offset_eV": "The film's valence edge less the substrate's.", "conduction_offset_eV": "The film's conduction edge less the substrate's.", "work_of_separation_J_per_m2": "The energy to part the interface into two relaxed slabs, with the film still strained.", "shortest_distance_across_A": "The shortest distance between an atom of the substrate and one of the film.", "interface_dipole_eV": "How far joining raises the film's levels against the substrate's, from where a common vacuum level puts them."}, "search": ["the learned potential PET-MAD, with D3's dispersion, relaxed 32 placings, and has a work of separation of 0.27 J/m² for this one", "As₂Se₃ ends, before relaxing and in one cell of its face, in Se₂, As₂Se at 1.0 Å, As₂Se at 2.2 Å, Se₂ at 3.0 Å", "CsF ends, before relaxing and in one cell of its face, in CsF, CsF at 3.0 Å"], "other_endings": [], "bonding": "shortest distance across 3.15 Å (F–Se, the film's atom first); contacts within 1.17 times their covalent radii and 0.7 Å of both atoms' shortest: Cs–Se 5.7 per nm² at 3.55–3.83 Å, Cs–As 3.8 per nm² at 4.03–4.05 Å", "structure": {"cell_A": [[4.306, 0.0, 0.0], [-0.109, 12.122, 0.0], [0.0, 0.0, 57.6]], "symbols": "Se Se As As Se Se As As Se Se Se Se As As Se Se As As Se Se Se Se As As Se Se As As Se Se Se Se As As Se Se As As Se Se Se Se As As Se Se As As Se Se Cs F Cs F Cs F Cs F Cs F Cs F Cs F Cs F Cs F Cs F Cs F Cs F Cs F Cs F Cs F Cs F Cs F Cs F Cs F Cs F Cs F", "substrate_atoms": 50, "positions_from_the_learned_potential_A": [[2.31, 10.37, 6.79], [2.38, 4.96, 6.94], [3.85, 12.05, 7.64], [3.94, 3.3, 7.78], [0.33, 7.64, 7.84], [2.53, 1.57, 8.77], [1.75, 9.35, 8.87], [1.75, 6.02, 8.99], [0.17, 11.0, 9.69], [0.22, 4.33, 9.87], [4.12, 7.92, 11.77], [4.18, 1.18, 12.06], [2.62, 6.2, 12.62], [2.61, 2.86, 12.84], [1.81, 10.65, 12.88], [4.01, 4.59, 13.84], [0.4, 8.92, 13.89], [0.52, 0.13, 14.11], [1.97, 7.25, 14.67], [2.02, 1.86, 14.96], [2.17, 10.26, 16.76], [2.23, 4.88, 17.05], [3.68, 11.99, 17.61], [3.8, 3.2, 17.83], [0.18, 7.53, 17.87], [2.39, 1.47, 18.83], [1.59, 9.26, 18.88], [1.58, 5.93, 19.1], [0.02, 10.94, 19.66], [0.07, 4.2, 19.95], [4.12, 7.92, 21.75], [4.18, 1.18, 22.04], [2.62, 6.2, 22.6], [2.61, 2.86, 22.82], [1.81, 10.65, 22.86], [4.01, 4.59, 23.82], [0.4, 8.92, 23.87], [0.52, 0.13, 24.09], [1.97, 7.25, 24.65], [2.02, 1.86, 24.94], [2.4, 10.37, 26.85], [2.46, 4.98, 27.0], [3.92, 12.1, 27.68], [4.02, 3.29, 27.77], [0.37, 7.65, 27.95], [2.62, 1.59, 28.85], [1.79, 9.37, 28.94], [1.81, 6.01, 29.06], [0.25, 11.05, 29.74], [0.3, 4.31, 29.86], [2.74, 3.79, 50.81], [0.6, 1.77, 50.7], [0.62, 1.77, 47.79], [2.74, 3.8, 47.86], [2.74, 3.78, 44.79], [0.61, 1.76, 44.79], [0.61, 1.76, 41.8], [2.74, 3.78, 41.8], [2.74, 3.78, 38.81], [0.61, 1.76, 38.81], [0.59, 1.74, 35.84], [2.73, 3.79, 35.86], [2.67, 3.7, 32.86], [0.55, 1.72, 33.01], [2.67, 11.87, 50.81], [0.53, 9.85, 50.7], [0.54, 9.85, 47.79], [2.67, 11.88, 47.86], [2.67, 11.87, 44.79], [0.54, 9.85, 44.79], [0.54, 9.85, 41.8], [2.67, 11.87, 41.8], [2.67, 11.87, 38.81], [0.54, 9.85, 38.81], [0.54, 9.83, 35.72], [2.66, 11.85, 35.81], [2.61, 11.88, 32.75], [0.56, 9.79, 32.79], [2.7, 7.83, 50.81], [0.57, 5.81, 50.7], [0.58, 5.81, 47.79], [2.71, 7.84, 47.86], [2.71, 7.83, 44.79], [0.57, 5.8, 44.79], [0.57, 5.8, 41.8], [2.71, 7.83, 41.8], [2.71, 7.83, 38.81], [0.57, 5.8, 38.81], [0.57, 5.81, 35.76], [2.7, 7.83, 35.74], [2.76, 7.78, 32.61], [0.58, 5.77, 32.84]], "relaxed_positions_A": [[2.31, 10.37, 6.79], [2.38, 4.96, 6.94], [3.85, 12.05, 7.64], [3.94, 3.3, 7.78], [0.33, 7.64, 7.84], [2.53, 1.57, 8.77], [1.75, 9.35, 8.87], [1.75, 6.02, 8.99], [0.17, 11.0, 9.69], [0.22, 4.33, 9.87], [4.12, 7.92, 11.77], [4.18, 1.18, 12.06], [2.62, 6.2, 12.62], [2.61, 2.86, 12.84], [1.81, 10.65, 12.88], [4.01, 4.59, 13.84], [0.4, 8.92, 13.89], [0.52, 0.13, 14.11], [1.97, 7.25, 14.67], [2.02, 1.86, 14.96], [2.17, 10.26, 16.76], [2.23, 4.88, 17.05], [3.68, 11.99, 17.61], [3.8, 3.2, 17.83], [0.18, 7.53, 17.87], [2.39, 1.47, 18.83], [1.59, 9.26, 18.88], [1.58, 5.93, 19.1], [0.02, 10.94, 19.66], [0.07, 4.2, 19.95], [4.12, 7.92, 21.75], [4.18, 1.18, 22.04], [2.62, 6.2, 22.6], [2.61, 2.86, 22.82], [1.81, 10.65, 22.86], [4.01, 4.59, 23.82], [0.4, 8.92, 23.87], [0.52, 0.13, 24.09], [1.97, 7.25, 24.65], [2.02, 1.86, 24.94], [2.38, 10.32, 26.9], [2.44, 4.97, 27.06], [3.89, 12.06, 27.71], [4.0, 3.27, 27.8], [0.37, 7.62, 27.97], [2.61, 1.57, 28.88], [1.75, 9.34, 29.0], [1.78, 5.98, 29.13], [0.22, 11.04, 29.78], [0.28, 4.27, 29.91], [2.73, 3.78, 50.72], [0.59, 1.76, 50.6], [0.6, 1.76, 47.69], [2.73, 3.78, 47.76], [2.73, 3.77, 44.7], [0.6, 1.75, 44.7], [0.6, 1.75, 41.71], [2.73, 3.77, 41.71], [2.73, 3.77, 38.72], [0.6, 1.75, 38.72], [0.59, 1.74, 35.8], [2.73, 3.79, 35.78], [2.67, 3.7, 32.85], [0.55, 1.72, 32.96], [2.66, 11.86, 50.72], [0.52, 9.84, 50.6], [0.53, 9.84, 47.69], [2.66, 11.87, 47.76], [2.66, 11.85, 44.7], [0.52, 9.83, 44.7], [0.52, 9.83, 41.71], [2.66, 11.85, 41.71], [2.66, 11.85, 38.72], [0.52, 9.83, 38.72], [0.52, 9.82, 35.67], [2.65, 11.83, 35.74], [2.61, 11.88, 32.75], [0.57, 9.79, 32.65], [2.69, 7.82, 50.72], [0.55, 5.8, 50.6], [0.57, 5.8, 47.69], [2.69, 7.82, 47.76], [2.69, 7.81, 44.7], [0.56, 5.79, 44.7], [0.56, 5.79, 41.71], [2.69, 7.81, 41.71], [2.69, 7.81, 38.72], [0.56, 5.79, 38.72], [0.56, 5.81, 35.69], [2.7, 7.81, 35.64], [2.76, 7.78, 32.6], [0.59, 5.76, 32.68]], "largest_force_eV_per_A": 0.055}, "run_times": ["structure search with the learned potential PET-MAD and D3 (92 atoms): 126 s on 16 vCPUs (AMD EPYC).", "r²SCAN+rVV10 potentials and edges of a bulk crystal in our DFT code, 2 runs (2 to 20 atoms): 6 to 7 s each on 16 vCPUs (AMD EPYC).", "HSE06 band edges of a bulk crystal in our DFT code, 2 runs (2 to 20 atoms): 6 to 35 s each on 16 vCPUs (AMD EPYC).", "r²SCAN+rVV10 relaxation of a slab in our DFT code, 3 runs (42 to 92 atoms): 50 to 202 s each on 16 vCPUs (AMD EPYC, Intel Xeon).", "r²SCAN+rVV10 single point of a slab in our DFT code, 3 runs (42 to 92 atoms): 17 to 131 s each on 16 vCPUs (AMD EPYC)."]}